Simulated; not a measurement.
{"formula": "RaPb2BrF5", "space_group": "P4/nmm", "property": "Bader charges", "method": {"name": "r²SCAN, with Bader's analysis of the density", "program": "our DFT code", "known_error": "In our tests on over 100 crystals, our DFT code's and VASP's mean charges of an element differed by 0.01 e in the median, and by about 0.3 e at most, in perchlorates, where our DFT code's match a calculation with all the electrons."}, "notes": ["A Bader charge is not an oxidation state: in a salt it's usually smaller, and in an alloy it also counts how the atoms share the space.", "Our own script averages the atoms' charges, and gives any maximum of the density on a bond between two like atoms of a non-metal or metalloid to those atoms.", "The values leave out spin–orbit coupling.", "The remaining notes are on the crystal's structure and ground state.", "Nearly all the compounds of Ra from which the hull is built are copies of like elements' compounds, so a missing competing phase is likelier than usual.", "Without spin–orbit coupling, the gap in r²SCAN of a halide of Tl or Pb is typically about 10% too narrow.", "With spin–orbit coupling a gap in r²SCAN is usually too narrow, so it needn't be nearer the real one than the gap without."], "values": {"mean_charges_e": {"Ra": 1.77, "Pb": 1.51, "Br": -0.73, "F": -0.81}, "mean_basin_volumes_Å3": {"Ra": 25.8, "Pb": 22.6, "Br": 37.6, "F": 13.8}}, "structure": {"origin_choice": 2, "cell": {"a": 5.995, "c": 9.881}, "sites": [["Ra", "2a", 0.75, 0.25, 0], ["Pb", "2c", 0.25, 0.25, 0.2779], ["Pb", "2c", 0.25, 0.25, 0.6758], ["Br", "2b", 0.75, 0.25, 0.5], ["F", "2c", 0.25, 0.25, 0.0431], ["F", "8j", 0.0159, 0.0159, 0.8073]], "relaxed_in": "r²SCAN", "starting_structure": "a guess, made by putting other elements into another crystal's structure, with its cell estimated from like compounds, by learned potentials and a fit to DFT's volumes"}, "ground_state": {"method": "r²SCAN", "program": "our DFT code", "energy_above_hull_meV_per_atom": 0, "magnetic_order": "none"}, "run_times": {"this_property": ["Our DFT code, r²SCAN single point with Bader charges (18 atoms, 128 k-points): 38 s on 4 vCPUs (Intel Xeon)."]}}